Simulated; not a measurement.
{"formula": "RaTeSe2", "space_group": "Pm", "property": "orbital make-up of the electronic states", "method": {"name": "r²SCAN+rVV10, with Löwdin's projections of the states", "program": "our DFT code", "known_error": "In our tests on 61 crystals, our DFT code and VASP agreed within 0.05 eV on a centre and 1 point on a share nine times in ten, but another choice of orbitals often changes a share by 10 to 60% of itself, and typically moves a centre by 0.1 eV, or by 0.3 for an early metal's d and 0.7 for a metal's p."}, "notes": ["Our DFT code projects the states on free atoms' orbitals, made orthogonal by Löwdin's method, and our own script averages over energy, so counts and shares are approximate.", "A shell's centre is the mean energy of the middle 80% of its filled states, over all its element's atoms, and its marks are the means around their 10% and 90% points. Its count includes its share of the bonds, so a formally empty shell has one too.", "Energies are from the Fermi level, and states are counted down to −17 eV. A shell may have gaps between its marks, so its centre is a mean and needn't be a level. Weight in a distant band can pull a mark far out, and the centre too.", "Densities of states are of both spins, and are converged to about 5%, except beside narrow peaks and in dips. Those at the Fermi level are averaged over about 0.1 eV, so beside a steep edge they take in its tail.", "The rest of the states lies in shells that aren't named, such as most elements' outer s, or in no orbital, as between the atoms. Most metals' empty p shells aren't projected on, so their neighbours' counts and shares take in part of that weight.", "The empty d shell of Ra is projected on for the shares, and not for the counts.", "The d shell of Ra is wide enough to take in part of the neighbours' states, so its weight at the Fermi level can be too high.", "These states are calculated without spin–orbit coupling, which would split Se 4p and Te 5p.", "The remaining notes are on the crystal's structure and ground state.", "Nearly all the compounds of Ra from which the hull is built are copies of like elements' compounds, so a missing competing phase is likelier than usual."], "values": {"filled_shells": {"Te 5s": {"electrons_per_atom": 1.9, "centre_eV": -11.36, "lower_mark_eV": -14.3, "upper_mark_eV": -6.2}, "Te 5p": {"electrons_per_atom": 3.9, "centre_eV": -3.21, "lower_mark_eV": null, "upper_mark_eV": -0.6}, "Se 4p": {"electrons_per_atom": 4.8, "centre_eV": -2.65, "lower_mark_eV": -5.6, "upper_mark_eV": -1.2}}, "states_at_the_fermi_level_per_eV_per_atom": 0.055, "mean_states_per_eV_per_atom_in_ranges_from_the_fermi_level": {"−1.5 to 0 eV": 0.44, "−0.3 to 0 eV": 0.096, "0 to 0.3 eV": 0.067, "0 to 1.5 eV": 0.18}, "shares_at_the_fermi_level_percent": {"Te 5p": 51, "Se 4p": 34, "Ra 6d": 4, "Te 5s": 3, "the rest": 7}, "states_at_the_fermi_level_per_eV_per_atom_of_its_element": {"Ra 6d": 0.009, "Te 5s": 0.006, "Te 5p": 0.11, "Se 4p": 0.038}}, "structure": {"cell": {"a": 4.418, "b": 5.438, "c": 5.483, "beta": 90.42}, "sites": [["Ra", "1a", 0, 0, 0], ["Te", "1b", 0.3605, 0.5, 0.5406], ["Se", "1a", 0.5032, 0, 0.4994], ["Se", "1b", 0.5091, 0.5, 1.0043]], "relaxed_in": "r²SCAN+rVV10", "starting_structure": "a guess, made by putting other elements into another crystal's structure, with its cell estimated from like compounds, by learned potentials and a fit to DFT's volumes"}, "ground_state": {"method": "r²SCAN+rVV10", "program": "our DFT code", "energy_above_hull_meV_per_atom": 1, "magnetic_order": "none"}, "notes_on_the_results": {"notes": ["Part of Te 5p lies far down, among the s bands, which pull its lower mark down to −7.7 eV, so that isn't given as a value.", "Within 1.5 eV of the Fermi level the density of states, per eV and atom and averaged over about 0.1 eV, is highest (1.17) at the lower end of that range. Within 1.5 eV of the Fermi level it is lowest (0.048) at +0.05 eV."]}, "run_times": {"this_property": ["Our DFT code, r²SCAN+rVV10 single point with density of states, 2 runs (4 atoms, 392 k-points, 2,160-point k-mesh for the density of states): 21 to 96 s each on 16 vCPUs.", "Of these, the runs added for the analysis of the shells (methods run: r²SCAN+rVV10) used 5.6 vCPU-minutes.", "Of these, the runs added for the analysis of the Fermi level (methods run: r²SCAN+rVV10) used 26 vCPU-minutes.", "A calculation may also rest on runs that weren't added for it."]}}